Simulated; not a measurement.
{"formula": "Sr2Bi2O7", "space_group": "Imma", "property": "effective masses", "method": {"name": "r²SCAN without spin–orbit coupling or phonons, as the bare bands' conductivity masses, averaged over each edge's carriers at 300 K", "program": "The DFT code and BoltzTraP2 26.3.1"}, "notes": ["A carrier's mass is the harmonic mean over directions.", "The distance to the next band is the least at one k-point, among the states within 0.1 eV of the edge.", "Spin–orbit coupling on its heavy atoms can change the masses markedly.", "Coordinates of k are in the reciprocal axes of the conventional cell."], "caution": "Some of these results are doubtful; see the notes after them.", "structure": {"cell": {"a": 7.813, "b": 10.811, "c": 7.893}, "sites": [["Sr", "4a", 0, 0, 0], ["Sr", "4c", 0.25, 0.25, 0.25], ["Bi", "4b", 0, 0, 0.5], ["Bi", "4d", 0.25, 0.25, 0.75], ["O", "4e", 0, 0.25, 0.8527], ["O", "8h", 0, 0.0948, 0.2746], ["O", "16j", 0.2114, 0.1186, 0.5599]], "relaxed_in": "r²SCAN", "starting_structure": "a guess, made by putting other elements into another crystal's structure, and relaxing or resizing it with learned potentials"}, "values": {"electron_mass_mₑ": 0.31, "electron_masses_by_direction_mₑ": {"along b": 0.3, "along c": 0.3, "along a": 0.35}, "electron_density_of_states_mass_mₑ": 0.31, "effective_density_of_conduction_states_at_300_K_per_cm3": 4.2e+18, "conduction_bottom_at": "Γ", "distance_to_the_next_conduction_band_eV": 2.43, "hole_mass_mₑ": 2.5, "hole_masses_by_direction_mₑ": {"along c": 1.4, "along b": 2.5, "along a": 15}, "hole_density_of_states_mass_mₑ": 6.2, "effective_density_of_valence_states_at_300_K_per_cm3": 3.8e+20, "valence_top_at": "zone-boundary point k = (0.5, 0, 0.5)", "distance_to_the_next_valence_band_eV": 0.03}, "ground_state": {"method": "r²SCAN", "program": "dft", "energy_above_hull_meV_per_atom": 0, "magnetic_order": "none"}, "notes_on_the_results": {"notes": ["HSE06 puts the valence top near k = (0, 0, 0.36), so the holes' masses may differ from these.", "The gap of these bands, 0.79 eV, is well under HSE06's with spin–orbit coupling, 1.70, so a light band's mass is probably too light.", "The remaining notes are on the crystal's structure and ground state.", "At its size, the gap in r²SCAN is typically 20 to 40% too narrow, by our tests, and can be under half the real one."], "on_the_method": {"known_error": "These bands' gap is far from HSE06's, which our tests don't cover, and a light band's mass can then be off by a factor of two or more."}}, "run_times": {"this_property": ["r²SCAN single point with band energies, 6 runs (22 atoms, 4×4×4 k-mesh): from 9 s (bands at 27 k-points) to 41 s (bands at 320 k-points) on 16 vCPUs (AMD EPYC), summing to 2.3 min.", "BoltzTraP2, band interpolation and Boltzmann transport (22 atoms, 7 bands, 386 irreducible k-points): 19 s on 4 vCPUs (AMD EPYC).", "Together these used 38 vCPU-minutes."]}}